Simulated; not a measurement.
{"series": "Thermal ALD from RuO4 and Al(CH3)3 and then H2", "what_changes": "the film or its face", "about": "These values are gathered from the members' own records, and the series may have further members that aren't given here. A pair of members is compared in the methods that have both. The methods disagree on it if two put it in opposite orders, each by more than any stated margin, and it's otherwise too close to tell if one is within that margin. Signs are counted likewise. A percentage is null where the mean size is within the margin. Agreement between methods doesn't show that they're right.", "quantities": [{"quantity": "the width of the film's window of self-limited growth up to 400 °C, in K (25 for each temperature in it)", "methods_and_checks": ["Our own mean-field simulations of thermal ALD on one face of the film, every 25 °C from 50 to 650 °C, with rate constants from plane-wave DFT: rev-vdW-DF2's structures and vibrations, and each functional's single points. Doses are 10 Pa of the precursor for 2 s and 100 Pa of each co-reactant for 10 s. optB88-vdW is close kin to rev-vdW-DF2, and RPBE has no dispersion, which can give a molecule a false barrier to landing. The model has only the film's own surface and buries free carbon only where a quantity says so, so it can miss the decomposition that ends a real window. It assumes that by-products never return, so that an uphill cycle can run, that a dose of Si or B limits itself, and that just one layer of a compound film can react in a cycle, and mixes freely. It also assumes that H and a co-reactant's own species don't crowd the precursor's, though in DFT's layers they do. Many windows rest on that, so a note gives rev-vdW-DF2's value with shared crowding where it differs. Each cycle has its own list of steps, whose choice can change a carbon-bearing precursor's growth hundreds of times, and decide whether there is any. A full layer can jam, since a step's products need their whole size in it, which can give a false lack of growth. Growth can be very sensitive to those sizes: making one residue 7% smaller cut one cycle's a hundredfold, and giving fragments that differ only in H their own sizes, in place of one, moved some onsets by over 200 K, in several functionals alike. Growth counts as the film's where it's near its composition, the precursor doesn't go on depositing with its residues, and no one foreign solid stays favoured, with over one atom a nm² of its foreign elements on the face, through all the doses (in unlimited growth, the precursor's) of the last cycle, or of most of the last ones where they swing. One usually is after some dose, so a real film may be impure. Growth doesn't count as self-limited where a longer dose of the precursor, or of a co-reactant with Al or Zn, was found to raise the deposit steeply, to several layers. All four functionals put every checked deposition from a halide, a carbonyl or RuO4 too far uphill, by about half of its enthalpy's mean size, so a lack of growth, or etching, may be false even where they agree. This model missed our pass mark against published processes (70% of each outcome right, and temperatures within 50 K, better than guessing their median and 75% in order). So did an earlier version, whose cases guided its changes. It ran at its own doses, on flat faces, and is fitted to no case, but wasn't built blind to any. Growth counted, self-limited or not, at any temperature that the paper tried, unless one foreign solid stayed favoured. The figures are rev-vdW-DF2's. Its new cases are too few for a pass. Of 6 processes that grew the metal, it grew it in 3, but all of those are just old cases with one more dose. In 6 that grew an oxide or a nitride, it grew no metal, but nothing else either. For 7 precursors, its temperatures of decomposition were a mean 219 K from the published ones (42% of the absolute temperature; +162 K with its sign), or 120 K (23%; +40 K) if their carbon can become graphite, against 85 K for guessing their median. Many of the published ones are only upper bounds, and one is disputed. On the old cases, which are no test of the changes, it grew the metal in 19 of the 24 that did (RPBE in 4, and rev-vdW-DF2 in 2 if every adsorbate crowds every other), and wrongly in 3 of the 11 that didn't. It was off by 78 K (16%; +58 K) in 18 lowest reported temperatures of growth, against 47 K for guessing, and by 267 K (50%; +255 K) in 8 of decomposition, or 126 K (24%; +37 K) with graphite, against 86 K. Temperatures outside 50 to 650 °C count as those ends, and without graphite 9 of the 15 precursors didn't decompose below 650 °C. Most of the processes that grew the metal burn the ligands of Ru, Rh or Ir, and none confirms the model's growth from a chloride, or of a silicide or an aluminide. The model also missed our pass mark on published processes for Co, Cu, Ni, Pt, W and four nitrides, with no silicide or aluminide among them. They were listed beforehand, but the model was then changed after runs on closely related cycles, and a few weren't calculated. In rev-vdW-DF2 it grew the metal in 13 of 15 that did (7 if every adsorbate crowds every other, and 4 in RPBE), though two of those were only a Cu precursor's own decomposition. The count stayed at 13 until more of nitrogen's steps were added, which made it 14, but that came after these results had been seen, so the gain is no test. It grew the metal in just 2 of 12 more that had been set aside as poorer tests. It grew a conducting nitride in 2 of 10 that did, and only from 450 °C. Of 28 that gave an oxide, another nitride or nothing, it wrongly grew the conductor in 11 (4 with that crowding), and nothing in 14. With O₂ or O₃ as the only co-reactant, all 12 processes of Co, Cu, Ni and W really gave oxides, but it gave the metal in 7. It was off by a mean 122 K (23% of the absolute temperature; +89 K with its sign) in 11 lowest reported temperatures of growth, most of all on the nitrides, against 79 K for guessing their median. In 11 temperatures of decomposition, many only bounds and none on Cu or Ni, it was off by 264 K (51%; +264 K), or 135 K (26%; +84 K) with graphite, against 66 K. Those figures count as 650 °C the 2 that didn't grow below that, and the 7 that didn't decompose (1 with graphite)."], "members": [{"member": "RuAl(100)", "note": "RuO3 leaves as fast as its vapour pressure in the model allows at 425 to 475 °C in rev-vdW-DF2. That rate is an upper bound, and the pressure can be several powers of ten off, so any etching, onset or end of growth there is unsure. Near or below the simulated amounts of O*, DFT's layers rebuild the face or react, so their saturation is unsure, and a real face may go on reacting.", "rev-vdW-DF2": 0.0, "r²SCAN+rVV10": 0.0, "optB88-vdW": 0.0, "RPBE": 0.0}, {"member": "RuAl(110)", "note": "RuO3 leaves as fast as its vapour pressure in the model allows at 425 to 450 °C in rev-vdW-DF2; 625 to 650 °C in r²SCAN+rVV10; 450 to 475 and 525 °C in optB88-vdW. That rate is an upper bound, and the pressure can be several powers of ten off, so any etching, onset or end of growth there is unsure. At 350 to 400 °C in rev-vdW-DF2; 250 to 325 °C in r²SCAN+rVV10; 375 to 400 °C in optB88-vdW the cycles don't settle, but swing, and their mean is given. Such swings need the model's uniform layer, and may not be real. In rev-vdW-DF2 at 300 to 400 °C a dose converts or removes nearly all of the main solid in the one layer within reach, so with a deeper reach it might go on. Near or below the simulated amounts of O*, DFT's layers rebuild the face or react, so their saturation is unsure, and a real face may go on reacting.", "rev-vdW-DF2": 0.0, "r²SCAN+rVV10": 0.0, "optB88-vdW": 0.0, "RPBE": 0.0}], "agreement": {"margin": 25.0, "all methods but RPBE": {"on_each_member's_sign": {"agree": 0, "disagree": 0, "too_close_to_tell": 2}, "on_each_pair's_order": {"agree": 0, "disagree": 0, "too_close_to_tell": 1}}, "all methods": {"on_each_member's_sign": {"agree": 0, "disagree": 0, "too_close_to_tell": 2}, "on_each_pair's_order": {"agree": 0, "disagree": 0, "too_close_to_tell": 1}}, "r²SCAN+rVV10 against rev-vdW-DF2": {"on_each_member's_sign": {"agree": 0, "disagree": 0, "too_close_to_tell": 2}, "on_each_pair's_order": {"agree": 0, "disagree": 0, "too_close_to_tell": 1}, "mean_difference": 0.0, "mean_absolute_difference_as_percent_of_the_mean_size": null, "mean_absolute_difference_in_changes_between_members_as_percent_of_their_mean_size": null}, "optB88-vdW against rev-vdW-DF2": {"on_each_member's_sign": {"agree": 0, "disagree": 0, "too_close_to_tell": 2}, "on_each_pair's_order": {"agree": 0, "disagree": 0, "too_close_to_tell": 1}, "mean_difference": 0.0, "mean_absolute_difference_as_percent_of_the_mean_size": null, "mean_absolute_difference_in_changes_between_members_as_percent_of_their_mean_size": null}, "RPBE against rev-vdW-DF2": {"on_each_member's_sign": {"agree": 0, "disagree": 0, "too_close_to_tell": 2}, "on_each_pair's_order": {"agree": 0, "disagree": 0, "too_close_to_tell": 1}, "mean_difference": 0.0, "mean_absolute_difference_as_percent_of_the_mean_size": null, "mean_absolute_difference_in_changes_between_members_as_percent_of_their_mean_size": null}}}]}